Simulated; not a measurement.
{"series": "Ordered monolayers: R = butyl; bare Au(111); 3.43 molecules per nm²", "what_changes": "the head", "about": "These values are gathered from the members' own records, and the series may have further members that aren't given here. A pair of members is compared in the methods that have both. The methods disagree on it if two put it in opposite orders, each by more than any stated margin, and it's otherwise too close to tell if one is within that margin. Signs are counted likewise. A percentage is null where the mean size is within the margin. Agreement between methods doesn't show that they're right.", "quantities": [{"quantity": "the energy of the equation, per molecule, in eV", "methods_and_checks": ["Plane-wave PAW DFT in VASP 6.6.1, at 0 K with no vibrations. rev-vdW-DF2 relaxed the structures, and r²SCAN+rVV10, optB88-vdW and BEEF-vdW are single points on those. These calculations missed our marks against measured monolayers, as their changes of work function are off by 69 to 87%, mostly too negative, and their energies are unchecked. A second, harder search of 55 random layers found a packing over 0.1 eV lower for 3 of them, by up to 0.3 eV (16%). It moved their changes of work function, which depend strongly on the packing, by about 0.14 eV (12%) on average, and by up to 1.6 eV."], "members": [{"member": "R–PO(OH)₂ → RPO₃* + H₂", "rev-vdW-DF2": 0.89, "r²SCAN+rVV10": 0.8, "optB88-vdW": 0.67, "BEEF-vdW": 1.54}, {"member": "R–PO(OH)₂ → RPO₃H* + ½ H₂", "rev-vdW-DF2": -0.68, "r²SCAN+rVV10": -0.81, "optB88-vdW": -0.9, "BEEF-vdW": -0.23}, {"member": "R–SO₃H → RSO₃* + ½ H₂", "rev-vdW-DF2": -0.3, "r²SCAN+rVV10": -0.44, "optB88-vdW": -0.53, "BEEF-vdW": 0.04}], "agreement": {"margin": 0.1, "all methods": {"on_each_member's_sign": {"agree": 2, "disagree": 0, "too_close_to_tell": 1}, "on_each_pair's_order": {"agree": 3, "disagree": 0}}, "r²SCAN+rVV10 against rev-vdW-DF2": {"on_each_member's_sign": {"agree": 3, "disagree": 0}, "on_each_pair's_order": {"agree": 3, "disagree": 0}, "mean_difference": -0.12, "mean_absolute_difference_as_percent_of_the_mean_size": 19.3, "mean_absolute_difference_in_changes_between_members_as_percent_of_their_mean_size": 3.2}, "optB88-vdW against rev-vdW-DF2": {"on_each_member's_sign": {"agree": 3, "disagree": 0}, "on_each_pair's_order": {"agree": 3, "disagree": 0}, "mean_difference": -0.223, "mean_absolute_difference_as_percent_of_the_mean_size": 35.8, "mean_absolute_difference_in_changes_between_members_as_percent_of_their_mean_size": 0.6}, "BEEF-vdW against rev-vdW-DF2": {"on_each_member's_sign": {"agree": 2, "disagree": 0, "too_close_to_tell": 1}, "on_each_pair's_order": {"agree": 3, "disagree": 0}, "mean_difference": 0.48, "mean_absolute_difference_as_percent_of_the_mean_size": 77.0, "mean_absolute_difference_in_changes_between_members_as_percent_of_their_mean_size": 19.7}}}, {"quantity": "the change of work function, in eV", "methods_and_checks": ["Plane-wave PAW DFT in VASP 6.6.1, at 0 K with no vibrations. rev-vdW-DF2 relaxed the structures, and r²SCAN+rVV10, optB88-vdW and BEEF-vdW are single points on those. These calculations missed our marks against measured monolayers, as their changes of work function are off by 69 to 87%, mostly too negative, and their energies are unchecked. A second, harder search of 55 random layers found a packing over 0.1 eV lower for 3 of them, by up to 0.3 eV (16%). It moved their changes of work function, which depend strongly on the packing, by about 0.14 eV (12%) on average, and by up to 1.6 eV."], "members": [{"member": "R–PO(OH)₂ → RPO₃* + H₂", "rev-vdW-DF2": 0.23, "r²SCAN+rVV10": 0.47, "optB88-vdW": 0.32, "BEEF-vdW": 0.52}, {"member": "R–PO(OH)₂ → RPO₃H* + ½ H₂", "rev-vdW-DF2": -0.8, "r²SCAN+rVV10": -0.67, "optB88-vdW": -0.77, "BEEF-vdW": -0.58}, {"member": "R–SO₃H → RSO₃* + ½ H₂", "rev-vdW-DF2": 0.75, "r²SCAN+rVV10": 0.91, "optB88-vdW": 0.8, "BEEF-vdW": 0.98}], "agreement": {"margin": 0.3, "all methods": {"on_each_member's_sign": {"agree": 2, "disagree": 0, "too_close_to_tell": 1}, "on_each_pair's_order": {"agree": 3, "disagree": 0}}, "r²SCAN+rVV10 against rev-vdW-DF2": {"on_each_member's_sign": {"agree": 2, "disagree": 0, "too_close_to_tell": 1}, "on_each_pair's_order": {"agree": 3, "disagree": 0}, "mean_difference": 0.177, "mean_absolute_difference_as_percent_of_the_mean_size": 29.8, "mean_absolute_difference_in_changes_between_members_as_percent_of_their_mean_size": 7.1}, "optB88-vdW against rev-vdW-DF2": {"on_each_member's_sign": {"agree": 2, "disagree": 0, "too_close_to_tell": 1}, "on_each_pair's_order": {"agree": 3, "disagree": 0}, "mean_difference": 0.0567, "mean_absolute_difference_as_percent_of_the_mean_size": 9.6, "mean_absolute_difference_in_changes_between_members_as_percent_of_their_mean_size": 3.9}, "BEEF-vdW against rev-vdW-DF2": {"on_each_member's_sign": {"agree": 2, "disagree": 0, "too_close_to_tell": 1}, "on_each_pair's_order": {"agree": 3, "disagree": 0}, "mean_difference": 0.247, "mean_absolute_difference_as_percent_of_the_mean_size": 41.6, "mean_absolute_difference_in_changes_between_members_as_percent_of_their_mean_size": 4.5}}}]}